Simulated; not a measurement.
{"series": "Ordered monolayers: R–OH → RO* + ½ H₂; bare Ir(111); 3.93 molecules per nm²", "what_changes": "the tail", "about": "These values are gathered from the members' own records, and the series may have further members that aren't given here. A pair of members is compared in the methods that have both. The methods disagree on it if two put it in opposite orders, each by more than any stated margin, and it's otherwise too close to tell if one is within that margin. Signs are counted likewise. A percentage is null where the mean size is within the margin. Agreement between methods doesn't show that they're right.", "quantities": [{"quantity": "the energy of the equation, per molecule, in eV"}, {"quantity": "the change of work function, in eV", "members": [{"member": "R = butyl", "optB88-vdW": -1.04, "BEEF-vdW": -0.92}, {"member": "R = phenyl", "note": "A ring has leant over, and binds the metal through its own carbons, so its values are unlike an upright layer's, which in BEEF-vdW is often the lower.", "optB88-vdW": -1.23, "BEEF-vdW": -1.09}, {"member": "R = octyl", "optB88-vdW": -1.17, "BEEF-vdW": -1.06}, {"member": "R = dodecyl", "optB88-vdW": -1.23}, {"member": "R = octadecyl", "optB88-vdW": -1.22, "BEEF-vdW": -1.09}]}]}